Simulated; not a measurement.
{"property": "migration barrier, by several methods", "host": "GaAs", "host_structure": "zinc-blende", "defect": "interstitial Al", "charge": 3, "unpaired_electrons": 0, "definition": "The highest point of the lowest path that was found on which the guest can travel without end in at least one direction, counted from the defect's lowest form (a form is a relaxed local minimum), at a fixed charge and spin. As for diffusion in equilibrium, the path needn't pass through that form, though a guest that starts there has to get out of it first. The guest may take a host atom's site while that atom stays beside it (within 3.3 Å for the lowest form, unless the path has a lower one, and about 4.7 Å on the way, or 0.3 Å more in the larger cell). It leaves out the energy to form the defect, and any trapping at others. That path is r²SCAN's, for travel in all three dimensions. A rough first look in r²SCAN tried the charges +3 and +1. This one was taken as the lowest of those over part of the gap. It needn't be the stable one at a given Fermi level.", "in_every_method": "The structures are r²SCAN's, in fixed supercells on the host's r²SCAN lattice, and the other methods' values are at those. A method shares the doubts of those that it builds on. There is no zero-point, thermal or spin–orbit term, and the two functionals have no added dispersion term. The values are for supercells with no spin polarisation, and a state with opposite moments on two parts of the defect can be lower. A charged cell has a uniform background, and no correction, which would nearly cancel in a barrier.", "check_against_measurements": "The measured barriers were of guests and vacancies, mostly in silicon, all under 2.1 eV, and none of a halogen. RPA+ and CCSD(T) came no nearer than r²SCAN. The search can miss a lower form or path, which no later method would mend, and a measured barrier can include trapping or be along a harder direction.", "methods": [{"method": "r²SCAN", "program": "dft", "how": "Plane-wave PAW DFT, on the host's r²SCAN lattice, with the supercell fixed and all atoms free. Forms were relaxed from many starts and joined by climbing-image elastic bands, in r²SCAN at 420 eV, in 64 sites with 2×2×2 k-points. The search then went on from its low forms and hops in 216 sites with one mean-value k-point. In all it took 60 relaxations and 25 bands in r²SCAN. r²SCAN's barrier is from single points on the deciding structures, at 520 eV with 2×2×2 k-points. Those runs were made earlier, and aren't among the times below.", "known_error": "It missed 20 measured barriers in covalent semiconductors by 0.11 eV on average (at worst 0.75 too low).", "barrier_eV": 0.92}, {"method": "HSE06", "program": "dft", "how": "r²SCAN's value, plus the change from r²SCAN to HSE06 in self-consistent single points, in 64 sites at 520 eV with 2×2×2 k-points.", "known_error": "It missed 20 measured barriers in covalent semiconductors by 0.14 eV on average (at worst 0.76 too low).", "barrier_eV": 0.96}, {"method": "RPA+ on r²SCAN's orbitals", "program": "dft", "how": "r²SCAN's value, plus the change from r²SCAN to exact exchange with random-phase correlation and a local short-range correction, evaluated once on r²SCAN's orbitals. That is for the whole cell of 64 sites at 500 eV, without the cores' correlation, at the one k-point (½, ½, 0).", "known_error": "It missed 19 measured barriers in covalent semiconductors by 0.11 eV on average (at worst 0.78 too low). Another k-point moved its change by up to 0.24 eV in a test with a small gap, and by 0.03 or less in four others.", "barrier_eV": 0.94, "each_run_with_its_scf": ["31.6 minutes on 32 vCPUs, with 25 GiB", "31.6 minutes on 32 vCPUs, with 25 GiB"]}, {"method": "RPA+ on HSE06's orbitals", "program": "dft", "how": "HSE06's value, plus the change from HSE06 to exact exchange with random-phase correlation and a local short-range correction, evaluated once on HSE06's orbitals. That is for the whole cell of 64 sites at 500 eV, without the cores' correlation, at the one k-point (½, ½, 0).", "known_error": "It missed 20 measured barriers in covalent semiconductors by 0.11 eV on average (at worst 0.77 too low). Other k-points moved its change by up to 0.05 eV in five hops in Si and Ge.", "barrier_eV": 0.95, "each_run_with_its_scf": ["39.0 minutes on 32 vCPUs, with 32 GiB", "48.8 minutes on 32 vCPUs, with 32 GiB"]}, {"method": "CCSD(T) embedded in RPA+", "program": "dft", "how": "The value in RPA+ on HSE06's orbitals, plus the change when coupled cluster with singles, doubles and perturbative triples replaces it for a region around the defect, in the same cell and at the same k-point. It keeps about 8 to 11 virtual natural orbitals for each occupied one, with an MP2 correction for more. The rest of the crystal stays in RPA+.", "known_error": "It missed 20 measured barriers in covalent semiconductors by 0.11 eV on average (at worst 0.73 too low). A larger region or more virtual orbitals moved it by up to 0.03 eV in five simple closed-shell hops.", "why_null": "It wasn't run, since a region of whole shells, with all the nearest neighbours of the atoms that change, would have over about 48 occupied orbitals, the limit that was set for these machines' memory.", "barrier_eV": null}], "structures": {"about": "r²SCAN's places in the smaller cell, in Å, of the atoms near the change, at the minimum and then at the saddle, where like atoms are paired by nearness. The saddle needn't lie beside the minimum, so the arrows needn't show a single hop, and an atom's periodic image may be nearer to the guest than the place that is shown.", "unit_cell_ang": [[5.667, 0.0, 0.0], [0.0, 5.667, 0.0], [0.0, 0.0, 5.667]], "supercell_ang": [[0.0, -11.334, 0.0], [-11.334, 0.0, 0.0], [0.0, 0.0, -11.334]], "atoms": ["Al 0.00 0.00 0.00 → -0.90 0.90 0.90", "As 1.43 1.43 1.43 → 1.45 1.42 1.42", "As -1.43 1.43 -1.43 → -1.43 1.42 -1.45", "As -1.43 -1.43 1.43 → -1.43 -1.45 1.42", "As 1.43 -1.43 -1.43 → 1.43 -1.44 -1.44", "Ga 0.00 2.96 0.00 → 0.09 3.10 -0.09", "Ga 0.00 0.00 2.96 → 0.09 -0.10 3.10", "Ga -2.97 0.00 0.00 → -3.10 -0.10 -0.09", "Ga 2.96 0.00 0.00 → 2.85 -0.05 -0.04", "Ga 0.00 0.00 -2.96 → 0.04 -0.05 -2.85", "Ga 0.00 -2.97 0.00 → 0.04 -2.86 -0.04"]}, "run_times": ["r²SCAN single point, in the DFT code, 2 runs (65 atoms): 33 to 41 s each on 16 vCPUs (AMD EPYC, Intel Xeon).", "HSE06 single point, in the DFT code, 2 runs (65 atoms): 175 to 194 s each on 16 vCPUs (AMD EPYC).", "RPA+ single point on r²SCAN's orbitals, in the DFT code, 2 runs (65 atoms): 1,898 to 1,900 s each on 32 vCPUs (AMD EPYC).", "RPA+ single point on HSE06's orbitals, in the DFT code, 2 runs (65 atoms): 2,343 to 2,929 s each on 32 vCPUs (AMD EPYC)."]}